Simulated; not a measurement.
{"formula": "Y3Pt7Ag2", "space_group": "R-3m", "property": "plasma frequency and Fermi velocity", "method": {"name": "r²SCAN", "program": "The DFT code and BoltzTraP2 26.3.1", "known_error": "In our tests on 28 metals, its plasma frequencies missed the measured ones by 13% in the median and were mostly too high, most of all in the magnets Fe and FeSn, at 1.7 and 2.6 times the measured."}, "notes": ["BoltzTraP2 interpolated the bands from 663 irreducible k-points. The sums over the Fermi surface are at 300 K, without spin–orbit coupling. The plasma frequency is Drude's, unscreened. All electrons are taken to have one mean free path λ, which isn't calculated. Correlations that make electrons heavier are left out."], "values": {"plasma_frequency_eV": 2.94, "rms_fermi_velocity_1e5_m_per_s": 3.32, "resistivity_times_mean_free_path_1e-16_ohm_m2": 20.1, "lowest_plasma_frequency_eV": 2.77, "highest_plasma_frequency_eV": 3.03, "resistivity_times_mean_free_path_along_best_axis_1e-16_ohm_m2": 19.0, "resistivity_times_mean_free_path_along_worst_axis_1e-16_ohm_m2": 20.7}, "structure": {"cell": {"a": 5.427, "c": 26.4}, "sites": [["Y", "3a", 0, 0, 0], ["Y", "6c", 0, 0, 0.1389], ["Pt", "3b", 0, 0, 0.5], ["Pt", "18h", 0.1641, 0.8359, 0.247], ["Ag", "6c", 0, 0, 0.3339]], "relaxed_in": "r²SCAN", "starting_structure": "a guess, made by putting other elements into a known structure and scaling its cell"}, "ground_state": {"method": "r²SCAN", "program": "dft", "energy_above_hull_meV_per_atom": 103, "magnetic_order": "none"}, "notes_on_the_results": {"notes": ["The plasma frequency is 3.03 eV in the ab plane and 2.77 along c, with a root mean square of 2.94. On their own k-mesh, these sums have 0.56 states per eV and atom at the Fermi level.", "The resistivity times λ is 20.7 × 10⁻¹⁶ Ω m² in the ab plane and 19.0 along c, with a harmonic mean of 20.1."]}, "run_times": {"this_property": ["r²SCAN single point with band energies (12 atoms, 242 k-points, bands at 48 k-points): 13 s on 4 vCPUs (AMD EPYC).", "r²SCAN single point with band energies, 6 runs (12 atoms, 242 k-points): from 11 s (bands at 98 k-points) to 34 s (bands at 663 k-points) on 16 vCPUs (AMD EPYC), summing to 2.1 min.", "BoltzTraP2, band interpolation and Boltzmann transport, 4 runs (12 atoms, 9 bands): from 3 s (48 irreducible k-points) to 7 s (663 irreducible k-points) on 4 vCPUs (AMD EPYC), summing to 16 s.", "Together these used 36 vCPU-minutes."]}}